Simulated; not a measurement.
{"formula": "Fr2P3", "space_group": "Fmmm", "property": "electric field gradients and quadrupole couplings", "method": {"name": "r²SCAN+rVV10", "program": "dft", "known_error": "In our tests on 74 crystals, 83 quadrupole couplings of various elements lay typically 10% from the measured ones, and within 25% four times in five, though small ones can be far off."}, "notes": ["The gradients are for atoms at rest. Vzz is the tensor's principal value of largest size. A site's number counts its element's sites in the structure's order.", "We haven't compared a gradient at Fr1 and Fr2 with measurement, so the known error doesn't cover it.", "The values leave out spin–orbit coupling.", "The remaining notes are on the crystal's structure and ground state.", "Nearly all the compounds of Fr from which the hull is built are copies of like elements' compounds, so a missing competing phase is likelier than usual."], "caution": "Some of these results are doubtful; see the notes after them.", "structure": {"cell": {"a": 9.55, "b": 10.189, "c": 15.083}, "sites": [["Fr", "8f", 0.25, 0.25, 0.25], ["Fr", "8h", 0, 0.2106, 0], ["P", "8i", 0, 0, 0.3564], ["P", "16n", 0.1944, 0, 0.4287]], "relaxed_in": "r²SCAN+rVV10", "starting_structure": "a guess, made by putting other elements into another crystal's structure, with its cell estimated from like compounds, by learned potentials and a fit to DFT's volumes"}, "values": {"sites": {"Fr1": {"Vzz_1e21_V_per_m2": 13.0, "asymmetry": 0.02, "Vzz_axis": "along a"}, "Fr2": {"Vzz_1e21_V_per_m2": 20.0, "asymmetry": 0.33, "Vzz_axis": "along c"}, "P1": {"Vzz_1e21_V_per_m2": 6.44, "asymmetry": 0.87}, "P2": {"Vzz_1e21_V_per_m2": 6.8, "asymmetry": 0.89}}}, "ground_state": {"method": "r²SCAN+rVV10", "program": "dft", "energy_above_hull_meV_per_atom": 0, "magnetic_order": "none"}, "notes_on_the_results": {"notes": ["Where the asymmetry is near 1, Vzz's sign and axis say little.", "The remaining notes are on the crystal's structure and ground state.", "At its size, the gap in r²SCAN+rVV10 is typically 20 to 40% too narrow, by our tests, and can be under half the real one."]}, "run_times": {"this_property": ["r²SCAN+rVV10 single point with electric field gradients (10 atoms, 128 k-points): 43 s on 4 vCPUs (Intel Xeon)."]}}